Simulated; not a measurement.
{"what": "the Ga 2p XPS line, atom by atom", "series": ["the Ga 2p line in this stack, by the atom's bonds and depth, with typical atoms of the commonest and the most unlike bondings", "the Ga 2p line of Ga in each bonding at an interface, from that of the GaN there, by the stack"], "stack": "SiO₂ on GaN(1-100)", "model": "The clean cell has 269 atoms and is 12.7 × 10.4 Å in the plane. It repeats 13 Å of GaN and 12 Å of amorphous SiO₂, with no vacuum. In the plane the GaN has r²SCAN's lattice constant (a = 3.184 Å). The film is one small, fully bonded network of about 2.2 g/cm³, which stands in for the glass. Each face has seven Ga–O and seven N–Si bonds to the film. The cell is one of 48 networks that were annealed by switching bonds under a model of springs, with four H atoms on chosen sorts of site. The learned potential PET-MAD relaxed the lowest, and r²SCAN chose among eight for a low energy, a clean gap, a small field in the channel and a usual density. The cell was aged until 47 anneals and pushes with PET-MAD proposed nothing that r²SCAN put 0.01 eV lower. r²SCAN then relaxed its atoms and its period. A real interface has many local structures, and this is only one.", "method": "XPS binding energies by ΔSCF in VASP 6.6.1, with plane waves to 420 eV and PAW potentials, in the screened hybrid HSE06, the meta-GGA r²SCAN and the GGA PBEsol, each self-consistent. A binding energy is the total energy with one core electron taken from one atom, less the ground state's, with the atoms held. The valence electrons relax about the hole. The hole is spherical and has no spin, and the other core electrons are frozen, so there are no multiplets, spin–orbit splittings, satellites or widths. The structures were relaxed beforehand in our DFT code's HSE06. The runs have the one k-point (¼, ¼, ¼). The electron leaves the cell, and the hole's periodic images are removed by this study's own solution of Komsa and Pasquarello's model, with the layers' calculated optical permittivities. That leaves a lone hole at its nearest interface, with the thick layer on each side going on for ever, and with any layer of under 8.5 Å between them as it is. No layer has free carriers. The PAW files are Ga_d, H, N, O and Si_GW. VASP's warning from BRMIX comes once, as a charged cell's run starts from neutral atoms' densities, and is harmless there. Where mixing didn't settle, a run went on by direct minimisation, and any error from FEXCP is that first try's.", "known_errors": "Against measurements, this study's HSE06 values (r²SCAN's at metals) were off on average by 0.32 eV (28.4%) in 55 shifts of atoms at interfaces or defects (with the right sign in 50 of the 51 of 0.3 eV or more), 0.33 eV (12.1%) in 16 shifts between layers (with the right sign in 16 of the 16 of 0.3 eV or more) and 0.42 eV (42% of a typical shift of 1 eV) in 38 lines counted from another element's or from a metal's Fermi level. Our marks are 25% with nine right signs in ten for each of the first two groups, and 0.5 eV for the third. By those, the first misses. Without GeO₂'s values, whose miss led us to change Ge's PAW file, the first group was 0.29 eV (26.6%) off, and the first misses. 49 more measured values have no calculated one. A measured peak's assignment to a bonding is itself often inferred, and some were measured on another shell, as Ga's and Ge's 3d. Of the shifts in the first two groups, Ga's 6 were 0.39 eV (55%) off, too small. As a test of the frozen core, HSE06's shifts between gas molecules were set against all-electron ΔSCF in PySCF: Ga 2p was, on average over 2 shifts, 0.08 eV (5%) too large. In r²SCAN, a cell of twice the area moved six shifts in three clean stacks by up to 0.04 eV (4% of a shift of 1 eV), and a 4 × 4 mesh of k-points by up to 0.01. A shift between two layers includes this model's interface dipole. Its error can only be judged from the band offsets, which have the functional's own error too.", "conventions": "A shift is positive where the binding energy is higher, and counts from a layer's mean line in the clean stack: Ga 2p from that of the GaN. A mean line is that of the layer's regular inner atoms, with their mean initial state and the mean screening of up to three of them. A shift's initial-state part is that of the core's Kohn–Sham level in the ground state, and its final-state part is the rest, which comes from how the hole is screened. Each binding energy is calculated as a difference from the same line in a gas. A shift uses no measured value. The valence edge of GaN is its bulk's, at the layer's middle in the clean stack, in each functional's own bands, and a crystal's includes spin–orbit coupling. Its distance from this cell's last filled level is our DFT code's, with r²SCAN's for PBEsol. A measurement from the Fermi level is higher by that level's height over the edge. An IAO charge is an atom's charge in our DFT code's intrinsic atomic orbitals, in HSE06, without the hole. Atoms keep their numbers in the clean stack. A depth counts from the plane that divides two layers, which an interface's own atoms can lie on either side of. Both interfaces are GaN(1-100) under SiO₂.", "mean_lines": [{"line": "Ga 2p", "layer": "GaN", "inner_atoms": 48, "of_which_a_hole_counts_in_the_mean": 1, "shift_eV": "the zero", "Ga 2p binding energy from the valence edge of GaN, less that of gaseous GaCl₃ from the vacuum, eV": {"HSE06": -11.11, "r²SCAN": -10.53, "PBEsol": -10.19}, "standard_deviation_of_their_initial_state_shifts_in_PBEsol_eV": 0.05, "slope_of_the_layer's_initial_state_shifts_along_z_in_PBEsol_eV_per_nm": 0.0, "part of the line that is screening by the other layers, in the continuum model, eV": 0.05}], "atoms_with_a_hole": [{"atom": "Ga90", "place": "6.3 Å into the GaN from interface 1", "bonds_angstrom": {"N112": 1.938, "N79": 1.939, "N80": 1.95, "N92": 1.957}, "iao_charge": 0.85, "Ga 2p shift, eV": {"HSE06": 0.0, "r²SCAN": 0.0, "PBEsol": 0.0}, "parts_of_PBEsol's_shift_eV": {"initial_state": 0.0, "final_state": 0.0}}, {"atom": "Ga149", "place": "0.7 Å into the GaN from interface 1", "bonds_angstrom": {"H161": 1.521, "N132": 1.966, "N139": 1.969, "N151": 1.991}, "iao_charge": 0.64, "Ga 2p shift, eV": {"HSE06": -0.41, "r²SCAN": -0.36, "PBEsol": -0.35}, "parts_of_PBEsol's_shift_eV": {"initial_state": -0.43, "final_state": 0.08}}, {"atom": "Ga3", "place": "0.6 Å into the GaN from interface 2", "bonds_angstrom": {"O257": 1.815, "N27": 1.964, "N20": 1.975, "N4": 1.992}, "iao_charge": 0.96, "Ga 2p shift, eV": {"HSE06": 0.2, "r²SCAN": 0.18, "PBEsol": 0.18}, "parts_of_PBEsol's_shift_eV": {"initial_state": -0.19, "final_state": 0.37}}, {"atom": "Ga25", "place": "1.6 Å into the GaN from interface 2", "bonds_angstrom": {"N27": 1.944, "N36": 1.957, "N2": 1.964, "N7": 1.98}, "iao_charge": 0.89, "Ga 2p shift, eV": {"HSE06": 0.43, "r²SCAN": 0.42, "PBEsol": 0.41}, "parts_of_PBEsol's_shift_eV": {"initial_state": 0.26, "final_state": 0.15}}], "agreement_of_the_functionals_on_those_shifts": {"margin": 0.1, "all methods": {"on_each_atom's_sign": {"agree": 3, "disagree": 0, "too_close_to_tell": 1}, "on_each_pair's_order": {"agree": 6, "disagree": 0}}, "r²SCAN against HSE06": {"on_each_atom's_sign": {"agree": 3, "disagree": 0, "too_close_to_tell": 1}, "on_each_pair's_order": {"agree": 6, "disagree": 0}, "mean_difference": 0.005, "mean_absolute_difference_as_percent_of_the_mean_size": 7.7, "mean_absolute_difference_in_changes_between_atoms_as_percent_of_their_mean_size": 8.1}, "PBEsol against HSE06": {"on_each_atom's_sign": {"agree": 3, "disagree": 0, "too_close_to_tell": 1}, "on_each_pair's_order": {"agree": 6, "disagree": 0}, "mean_difference": 0.005, "mean_absolute_difference_as_percent_of_the_mean_size": 9.6, "mean_absolute_difference_in_changes_between_atoms_as_percent_of_their_mean_size": 9.6}}, "PBEsol's initial-state shifts of all the Ga atoms, with no hole": [{"layer": "GaN", "bonded_to": "three N and one H", "atoms": 2, "mean_eV": -0.38, "range_eV": [-0.43, -0.34]}, {"layer": "GaN", "bonded_to": "four N", "atoms": 64, "mean_eV": 0.05, "range_eV": [-0.13, 0.55]}, {"layer": "GaN", "bonded_to": "three N and one O", "atoms": 14, "mean_eV": -0.18, "range_eV": [-0.41, 0.0]}], "median minutes for one hole on 32 CPUs, with each functional starting from the last one's orbitals": {"PBEsol": 7.1, "r²SCAN": 7.7, "HSE06": 60.9}, "run_times": ["single points of the ground state in VASP, in PBEsol, then r²SCAN, then HSE06 (269 atoms): 4,756 s on 32 vCPUs (AMD EPYC).", "single points with a core hole in VASP, in PBEsol, then r²SCAN, then HSE06, 4 runs (269 atoms): 3,351 to 5,972 s each on 32 vCPUs (AMD EPYC)."]}